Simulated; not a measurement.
{"formula": "Ba4Nb2TeO12", "space_group": "R3m", "property": "phonon spectrum", "method": {"name": "harmonic phonons by finite displacements in r²SCAN", "program": "The DFT code for the forces and phonopy 4.13 for the dynamical matrices, with our own scripts for the force constants, their interpolation and the sums", "known_error": "In our tests of r²SCAN on insulators without moments, the highest optical frequency at Γ, without any longitudinal shift, was typically 1.3% from the measured one (91 crystals) and the entropy at 298 K 1.2% (62), with nine in ten within about 6 and 4%, but one soft polar mode was 30% too low. Those tests had phonopy's usual interpolation, and not this one, which hasn't been tested against measurement. It's least sure for the softest sound waves, which it can make too stiff or too soft, and so for the displacements, above all in layers, chains or molecules."}, "notes": ["The force constants are from frozen waves at 4 distinct wavevectors, on a superlattice that is at least 11 Å across.", "The LO–TO splitting is from Born charges and ε∞ found by perturbation theory with r²SCAN.", "The optical frequencies at Γ are without the shift of the longitudinal modes.", "The sums over the modes are given whether or not the crystal survives to each temperature, and leave out anharmonicity and thermal expansion.", "An instability between the calculated wavevectors could be missed, as could a weak one to a uniform strain.", "The Debye temperature is that of a Debye spectrum with the same mean frequency, and can lie far from the usual one, which rests on the sound waves.", "Wavevectors q are in the reciprocal axes of the conventional cell.", "The values leave out spin–orbit coupling.", "The remaining notes are on the crystal's structure and ground state.", "In a wide-gap oxide of Ti, V, Nb, Ta, Mo or W, the gap in r²SCAN is typically 0 to 15% below the measured edge of absorption, by our tests."], "structure": {"cell": {"a": 5.793, "c": 28.393}, "sites": [["Ba", "3a", 0, 0, 0], ["Ba", "3a", 0, 0, 0.1478], ["Ba", "3a", 0, 0, 0.4228], ["Ba", "3a", 0, 0, 0.576], ["Nb", "3a", 0, 0, 0.2854], ["Nb", "3a", 0, 0, 0.8642], ["Te", "3a", 0, 0, 0.7063], ["O", "9b", 0.161, 0.839, 0.7402], ["O", "9b", 0.1695, 0.8305, 0.5023], ["O", "9b", 0.1711, 0.8289, 0.9172], ["O", "9b", 0.1721, 0.8279, 0.3299]], "relaxed_in": "r²SCAN", "starting_structure": "a guess, made by putting other elements into another crystal's structure, and relaxing or resizing it with learned potentials"}, "values": {"has_imaginary_modes": false, "highest_frequency_cm-1": 863, "optical_frequencies_at_gamma_cm-1": [80, 80, 85, 90, 90, 95, 108, 110, 110, 120, 130, 133, 133, 147, 147, 148, 153, 153, 173, 173, 183, 214, 214, 233, 234, 234, 255, 294, 294, 299, 310, 310, 337, 340, 340, 382, 382, 399, 408, 408, 420, 454, 493, 493, 569, 569, 585, 664, 664, 706, 706, 738, 779, 861], "highest_longitudinal_frequency_at_gamma_cm-1": 863, "frequencies_at_zone_boundary_cm-1": {"q = (0, 0, 3/2)": [42, 42, 53, 53, 74, 94, 96, 99, 102, 102, 108, 108, 126, 131, 131, 137, 139, 147, 147, 151, 151, 175, 175, 188, 215, 215, 235, 236, 236, 260, 279, 279, 299, 326, 326, 342, 342, 376, 376, 395, 409, 409, 417, 433, 453, 493, 493, 569, 569, 664, 664, 676, 706, 706, 746, 793, 863], "q = (0, 1/2, 1)": [64, 69, 76, 83, 91, 94, 96, 101, 103, 110, 111, 129, 136, 139, 142, 146, 157, 162, 176, 181, 185, 185, 196, 207, 224, 231, 242, 251, 265, 287, 290, 314, 318, 322, 324, 350, 353, 358, 366, 392, 400, 411, 420, 436, 452, 489, 492, 551, 569, 630, 664, 707, 708, 728, 770, 788, 849], "q = (1/2, 0, 1/2)": [65, 69, 74, 80, 85, 94, 97, 101, 108, 110, 111, 123, 135, 142, 145, 149, 155, 160, 166, 180, 184, 191, 193, 211, 227, 236, 255, 259, 262, 280, 288, 300, 304, 333, 334, 350, 354, 359, 365, 391, 397, 406, 416, 436, 453, 489, 496, 555, 569, 628, 664, 707, 710, 726, 772, 788, 849]}, "dispersion_cm-1": {"(ζ, 0, 0)": {"ζ = 0": [0, 0, 0, 80, 85, 86, 90, 93, 95, 108, 111, 113, 120, 130, 133, 136, 147, 148, 153, 153, 164, 173, 174, 183, 214, 226, 233, 234, 255, 287, 294, 299, 309, 310, 337, 340, 340, 382, 382, 398, 399, 408, 412, 420, 454, 493, 499, 569, 585, 617, 664, 678, 706, 738, 777, 779, 861], "ζ = 3/4*": [44, 54, 67, 81, 82, 91, 98, 104, 109, 110, 113, 119, 121, 134, 141, 144, 149, 155, 163, 167, 170, 174, 184, 197, 216, 234, 241, 255, 260, 280, 280, 298, 309, 325, 329, 339, 347, 361, 372, 401, 404, 407, 421, 431, 450, 492, 499, 561, 569, 634, 664, 692, 706, 732, 762, 788, 856], "ζ = 3/2": [64, 69, 76, 83, 91, 94, 96, 101, 103, 110, 111, 129, 136, 139, 142, 146, 157, 162, 176, 181, 185, 185, 196, 207, 224, 231, 242, 251, 265, 287, 290, 314, 318, 322, 324, 350, 353, 358, 366, 392, 400, 411, 420, 436, 452, 489, 492, 551, 569, 630, 664, 707, 708, 728, 770, 788, 849]}, "(ζ, ζ, 0)": {"ζ = 0": [0, 0, 0, 80, 85, 86, 90, 93, 95, 108, 111, 113, 120, 130, 133, 136, 147, 148, 153, 153, 164, 173, 174, 183, 214, 226, 233, 234, 255, 287, 294, 299, 309, 310, 337, 340, 340, 382, 382, 398, 399, 408, 412, 420, 454, 493, 499, 569, 585, 617, 664, 678, 706, 738, 777, 779, 861], "ζ = 1/3*": [63, 70, 74, 89, 94, 96, 97, 101, 106, 110, 113, 115, 134, 141, 145, 158, 168, 172, 174, 182, 183, 197, 200, 200, 231, 241, 248, 262, 267, 276, 284, 305, 323, 325, 339, 345, 350, 358, 363, 381, 401, 410, 417, 434, 455, 491, 493, 541, 576, 634, 664, 696, 723, 724, 771, 786, 846], "ζ = 1/2": [64, 69, 76, 83, 91, 94, 96, 101, 103, 110, 111, 129, 136, 139, 142, 146, 157, 162, 176, 181, 185, 185, 196, 207, 224, 231, 242, 251, 265, 287, 290, 314, 318, 322, 324, 350, 353, 358, 366, 392, 400, 411, 420, 436, 452, 489, 492, 551, 569, 630, 664, 707, 708, 728, 770, 788, 849]}, "(0, 0, ζ)": {"ζ = 0": [0, 0, 0, 80, 80, 85, 90, 90, 95, 111, 111, 120, 126, 133, 133, 147, 147, 148, 150, 153, 153, 173, 173, 183, 214, 214, 233, 234, 234, 257, 294, 294, 299, 310, 310, 340, 340, 382, 382, 395, 408, 408, 419, 428, 456, 493, 493, 569, 569, 664, 664, 676, 706, 706, 746, 793, 863], "ζ = 3/4*": [24, 24, 44, 68, 68, 90, 94, 97, 97, 110, 110, 115, 126, 132, 132, 142, 144, 147, 147, 152, 152, 174, 174, 186, 214, 214, 234, 235, 235, 259, 285, 285, 299, 320, 320, 341, 341, 379, 379, 395, 408, 408, 418, 430, 455, 493, 493, 569, 569, 664, 664, 676, 706, 706, 746, 793, 863], "ζ = 3/2": [42, 42, 53, 53, 74, 94, 96, 99, 102, 102, 108, 108, 126, 131, 131, 137, 139, 147, 147, 151, 151, 175, 175, 188, 215, 215, 235, 236, 236, 260, 279, 279, 299, 326, 326, 342, 342, 376, 376, 395, 409, 409, 417, 433, 453, 493, 493, 569, 569, 664, 664, 676, 706, 706, 746, 793, 863]}}, "density_of_states": {"bin_width_cm-1": 50, "percent_of_modes": [1, 12, 16, 13, 6, 8, 9, 6, 7, 5, 1, 3, 2, 3, 4, 3, 1, 1]}, "mean_frequency_cm-1": 316, "mean_frequency_by_element_cm-1": {"Ba": 106, "Nb": 255, "Te": 251, "O": 401}, "debye_temperature_of_the_mean_frequency_K": 605, "widest_gap_cm-1": 53, "branch_groups": [{"branches": 44, "range_cm-1": [0, 437], "kinetic_energy_percent": {"O": 55, "Ba": 27, "Nb": 12}}, {"branches": 1, "range_cm-1": [449, 456], "kinetic_energy_percent": {"O": 91}}, {"branches": 2, "range_cm-1": [489, 500], "kinetic_energy_percent": {"O": 97}}, {"branches": 2, "range_cm-1": [541, 585], "kinetic_energy_percent": {"O": 92}}, {"branches": 2, "range_cm-1": [617, 664], "kinetic_energy_percent": {"O": 90}}, {"branches": 3, "range_cm-1": [676, 738], "kinetic_energy_percent": {"O": 89}}, {"branches": 2, "range_cm-1": [746, 793], "kinetic_energy_percent": {"O": 90}}, {"branches": 1, "range_cm-1": [846, 863], "kinetic_energy_percent": {"O": 94}}], "zero_point_energy_meV_per_atom": 58.7, "vibrational_free_energy_meV_per_atom": {"50 K": 58, "100 K": 56, "200 K": 44, "298 K": 24, "600 K": -76, "1000 K": -264}, "vibrational_entropy_J_per_K_mol_atoms": {"50 K": 2.0, "100 K": 6.9, "200 K": 16.1, "298 K": 23.5, "600 K": 38.8, "1000 K": 51.0}, "isochoric_heat_capacity_J_per_K_mol_atoms": {"50 K": 4.3, "100 K": 10.0, "200 K": 16.7, "298 K": 20.0, "600 K": 23.4, "1000 K": 24.3}, "isochoric_specific_heat_at_298_K_J_per_g_K": 0.36, "mean_on_site_force_constant_N_per_m": {"Ba": 109, "Nb": 533, "Te": 688, "O": 190}, "rms_displacement_along_one_axis_at_298_K_Å": {"Ba": 0.083, "Nb": 0.064, "Te": 0.056, "O": 0.091}, "rms_displacement_along_one_axis_at_0_K_Å": {"Ba": 0.036, "Nb": 0.032, "Te": 0.028, "O": 0.06}, "rms_displacement_by_axis_at_298_K_Å": {"Ba": {"c": 0.083, "perpendicular to c": 0.083}, "Nb": {"c": 0.06, "perpendicular to c": 0.065}, "Te": {"c": 0.057, "perpendicular to c": 0.055}, "O": {"c": 0.088, "perpendicular to c": 0.093}}}, "ground_state": {"method": "r²SCAN", "program": "dft", "energy_above_hull_meV_per_atom": 1, "magnetic_order": "none"}, "notes_on_the_results": {"notes": ["For the interpolation, each force constant, apart from the dipoles' part, which is summed by Ewald's method, is shared among its pair's periodic images, with weights that fall as the seventh power of their distance, and the shares are then adjusted to meet Born and Huang's conditions of rotational invariance and zero stress. That leaves the modes at the superlattice's own wavevectors as they were calculated.", "The zone's boundary is listed only where a wave doubles the cell. The softest mode there has 46% of its kinetic energy on Ba, 23% on O, 17% on Te and 14% on Nb, and moves the atoms mostly perpendicular to c.", "The dispersion's lines are in the reciprocal axes of the conventional cell, and run from Γ up to the wave that doubles the primitive cell. A point with * is interpolated, which is least sure for the lowest branches, and can make a real mode imaginary, or an imaginary one real. At ζ = 0 the longitudinal modes have their shift for that direction."]}, "run_times": {"this_property": ["r²SCAN single point (19 atoms, 128 k-points): 26 s on 4 vCPUs (AMD EPYC).", "r²SCAN single point, 113 runs: from 14 s (19 atoms, 128 k-points) to 43 s (38 atoms, 64 k-points) on 16 vCPUs, summing to 58 min.", "r²SCAN DFPT permittivity and Born charges with their ground state (19 atoms, 32 k-points, further k-points of its own for the field's response): 22 s on 16 vCPUs (AMD EPYC).", "phonopy, phonon spectrum and thermal properties from given force constants (19 atoms): 5 s on 4 vCPUs (AMD EPYC).", "phonopy, phonon spectrum and thermal properties from given force constants (19 atoms): 45 s on 1 vCPU (Intel Xeon).", "phonopy, phonon density of states from given force constants (19 atoms): 17 s on 1 vCPU (Intel Xeon).", "phonopy, phonon dispersion from given force constants (19 atoms): 1 s on 1 vCPU (Intel Xeon).", "Together these used 16 vCPU-hours."]}}